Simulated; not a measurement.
{"material": "C2/c CaAl₄O₇(110) on P2₁/c ZrO₂(110)", "family": "junctions of semiconductors and insulators", "design": {"substrate": "ZrO2", "film": "CaAl4O7", "fit": 1}, "method": "One abrupt interface between two stoichiometric slabs in vacuum, at 0 K, with the film strained to the substrate. Indices are on the axes of each space group's standard setting. Each crystal was relaxed beforehand in r²SCAN+rVV10 in VASP. The learned potential PET-MAD ranked its faces and endings, and with D3 chose the arrangement, and but for magnetic metals and some other magnets set the film's thinning and inner displacements and each slab's far face, which DFT holds as they are. r²SCAN+rVV10 in our DFT code (PAW, 480 eV, dipole correction) relaxed up to 6 Å on each side of the interface, and the same atoms of each slab alone, for up to three pairs of endings. The values are those of the pair with the highest work of separation less the cost of its two cuts, which is the potential's less what the bare slabs gain in DFT. Band edges are those of the unstrained bulk crystals in HSE06, plus any spin–orbit shift from r²SCAN in VASP, lined up by the atoms' potentials in each slab's middle, and followed to the interface along any field there.", "check_against_measurements": {"summary": "The valence offsets were compared with published measurements on 103 pairs, whatever face was measured, and the conduction offsets on 40, many of them derived from measured gaps. They were 0.91 and 0.93 eV off (root mean square). Half of the valence offsets were within 0.38 eV, but 19 missed by over 1 eV, and the worst by 3.9 eV. Sorted afterwards, those with a face that is said to be made neutral by a partly filled plane, or with a warning of a field, did no better than predicting no change, and those with a gap of over 6 eV were about 1.2 eV off. The work and the dipole are unchecked. About a fifth of the library was added after this comparison: most of its magnets, ordered alloys and semimetals, every crystal of over 24 atoms, and those with Pr, Nd or a noble gas.", "properties": {"valence offset": {"bar": "missed, with a mean error in a change of 0.92 eV, against a bar of 0.35 and 1.76 for predicting no change", "least_change_taken_as_resolved": "0.95 eV"}, "conduction offset": {"bar": "missed, with a mean error in a change of 0.70 eV, against a bar of 0.35 and 1.42 for predicting no change", "least_change_taken_as_resolved": "0.95 eV"}}}, "warnings": ["Nothing tests how far the two crystals would react in time, or whether this interface could be grown. Other faces, endings or oxygen contents can give very different values."], "substrate": {"formula": "ZrO2", "space_group": "P2_1/c", "lattice_lengths_A": [5.141, 5.22, 5.318], "face": "(110)", "cells_in_the_ending": 1, "outer_planes_before_relaxing": "ZrO₃, Zr at 0.5 Å, O at 0.8 Å, O at 1.5 Å", "on_the_relaxed_bare_face": "each element's outermost atom lies at a depth of 0.0 Å for O and 0.4 Å for Zr", "hse06_gap_eV": 5.2, "r2scan_rvv10_gap_without_spin_orbit_coupling_eV": 4.13, "spin_orbit_coupling_included": true, "bare_ionisation_energy_eV": 6.92, "bare_electron_affinity_eV": 1.71}, "film": {"formula": "CaAl4O7", "space_group": "C2/c", "lattice_lengths_A": [12.825, 8.862, 5.441], "face": "(110)", "cells_in_the_ending": 1, "outer_planes_before_relaxing": "AlO, O₂ at 0.6 Å, Ca at 0.9 Å, AlO at 1.3 Å", "on_the_relaxed_bare_face": "each element's outermost atom lies at a depth of 0.0 Å for O, 0.5 Å for Al and 0.9 Å for Ca", "note": "The lattice lengths are the unstrained crystal's, and the bare levels the strained film's.", "hse06_gap_eV": 5.88, "r2scan_rvv10_gap_without_spin_orbit_coupling_eV": 4.73, "spin_orbit_coupling_included": false, "bare_ionisation_energy_eV": 6.81, "bare_electron_affinity_eV": 0.93}, "fit": "2 cells of CaAl₄O₇(110) on 2 of ZrO₂(110), with [001] along [001], in 77.4 Å² and 264 atoms; the film is strained by −2.2% and −3.9% in the plane and +3.1% along its normal", "values": {"valence_offset_eV": -0.1, "conduction_offset_eV": 0.58, "work_of_separation_J_per_m2": 2.49, "shortest_distance_across_A": 1.72, "interface_dipole_eV": -0.2, "alignment": "between types I and II, as the two valence edges are nearly level"}, "standard_errors": {}, "definitions": {"valence_offset_eV": "The film's valence edge less the substrate's.", "conduction_offset_eV": "The film's conduction edge less the substrate's.", "work_of_separation_J_per_m2": "The energy to part the interface into two relaxed slabs, with the film still strained.", "shortest_distance_across_A": "The shortest distance between an atom of the substrate and one of the film.", "interface_dipole_eV": "How far joining raises the film's levels against the substrate's, from where a common vacuum level puts them."}, "search": ["the learned potential PET-MAD, with D3's dispersion, relaxed 32 placings, and has a work of separation of 2.52 J/m² for this one", "ZrO₂ ends, before relaxing and in one cell of its face, in ZrO₃, Zr at 0.5 Å, O at 0.8 Å, O at 1.5 Å", "CaAl₄O₇ ends, before relaxing and in one cell of its face, in AlO, O₂ at 0.6 Å, Ca at 0.9 Å, AlO at 1.3 Å"], "other_endings": [], "bonding": "shortest distance across 1.72 Å (Al–O, the film's atom first); contacts within 1.17 times their covalent radii and 0.7 Å of both atoms' shortest: Al–O 3.9 per nm² at 1.72–1.85 Å, O–Zr 6.5 per nm² at 2.07–2.31 Å, Ca–O 3.9 per nm² at 2.33–2.80 Å", "structure": {"cell_A": [[5.318, 0.0, 0.0], [-1.661, 14.559, 0.0], [0.0, 0.0, 53.76]], "symbols": "O O O Zr Zr O O Zr Zr O O O O O O Zr Zr O O Zr Zr O O O O O O Zr Zr O O Zr Zr O O O O O O Zr Zr O O Zr Zr O O O O O O Zr Zr O O Zr Zr O O O O O O Zr Zr O O Zr Zr O O O O O O Zr Zr O O Zr Zr O O O O O O Zr Zr O O Zr Zr O O O O O O Zr Zr O O Zr Zr O O O O O O Zr Zr O O Zr Zr O O O O Al O O Ca Al O Al O O Al O O Al O O Al O Al Ca O O Al O O Al O O Ca Al O Al O O Al O O Al O O Al O Al Ca O O Al O O Al O O Ca Al O Al O O Al O O Al O O Al O Al Ca O O Al O O Al O O Ca Al O Al O O Al O O Al O O Al O Al Ca O O Al O O Al O O Ca Al O Al O O Al O O Al O O Al O Al Ca O O Al O O Al O O Ca Al O Al O O Al O O Al O O Al O Al Ca O O Al O", "substrate_atoms": 120, "positions_from_the_learned_potential_A": [[2.78, 4.17, 7.23], [0.26, 4.27, 7.28], [3.08, 7.17, 7.36], [1.43, 2.59, 7.6], [1.54, 5.93, 7.73], [1.3, 0.49, 7.57], [-0.24, 2.27, 8.72], [4.1, 4.09, 8.86], [4.94, 0.22, 9.01], [2.44, 2.71, 9.25], [0.06, 5.82, 9.32], [2.69, 5.72, 9.44], [3.74, 0.65, 10.78], [1.09, 0.74, 10.86], [4.1, 3.64, 10.95], [1.44, 6.25, 11.09], [2.37, 2.4, 11.3], [1.44, 4.22, 11.54], [-0.31, 5.97, 12.27], [4.96, 0.51, 12.58], [-0.3, 3.96, 12.77], [2.35, 6.59, 12.87], [0.93, 2.19, 12.98], [3.59, 2.24, 13.04], [3.73, 4.42, 14.43], [1.07, 4.47, 14.48], [4.96, 0.07, 14.59], [2.3, 2.69, 14.7], [2.35, 6.15, 14.89], [2.3, 0.69, 15.2], [0.53, 2.43, 15.91], [-0.36, 4.26, 16.21], [0.53, 0.43, 16.41], [3.18, 3.06, 16.51], [0.93, 5.93, 16.62], [3.59, 5.98, 16.67], [4.56, 0.88, 18.07], [1.9, 0.94, 18.12], [-0.36, 3.81, 18.23], [2.3, 6.44, 18.34], [3.19, 2.61, 18.53], [2.3, 4.44, 18.84], [0.57, 6.19, 19.62], [0.48, 0.72, 19.83], [0.55, 4.16, 20.06], [3.24, 6.73, 20.14], [1.78, 2.4, 20.27], [4.43, 2.44, 20.29], [4.65, 4.57, 21.75], [1.99, 4.61, 21.81], [0.44, 0.36, 21.82], [3.23, 2.89, 22.0], [3.25, 6.33, 22.23], [3.12, 0.84, 22.37], [1.57, 2.62, 23.32], [0.7, 4.45, 23.62], [1.43, 0.53, 23.58], [4.35, 3.07, 23.82], [1.81, 6.2, 23.76], [4.59, 6.1, 23.84], [1.95, 11.45, 7.23], [-0.57, 11.55, 7.28], [2.25, 14.45, 7.36], [0.6, 9.86, 7.6], [0.71, 13.21, 7.73], [0.47, 7.77, 7.57], [-1.07, 9.55, 8.72], [3.27, 11.36, 8.86], [4.11, 7.5, 9.01], [1.6, 9.99, 9.25], [-0.77, 13.1, 9.32], [1.86, 13.0, 9.44], [2.91, 7.93, 10.78], [0.26, 8.02, 10.86], [3.27, 10.92, 10.95], [0.61, 13.53, 11.09], [1.54, 9.68, 11.3], [0.61, 11.5, 11.54], [-1.14, 13.25, 12.27], [4.13, 7.79, 12.58], [-1.14, 11.24, 12.77], [1.52, 13.87, 12.87], [0.1, 9.46, 12.98], [2.76, 9.52, 13.04], [2.9, 11.7, 14.43], [0.24, 11.75, 14.48], [4.13, 7.35, 14.59], [1.47, 9.97, 14.7], [1.52, 13.43, 14.89], [1.47, 7.97, 15.2], [-0.31, 9.71, 15.91], [-1.19, 11.53, 16.21], [-0.3, 7.71, 16.41], [2.35, 10.33, 16.51], [0.1, 13.21, 16.62], [2.76, 13.26, 16.67], [3.73, 8.16, 18.07], [1.07, 8.22, 18.12], [-1.19, 11.09, 18.23], [1.47, 13.72, 18.34], [2.35, 9.89, 18.53], [1.47, 11.72, 18.84], [-0.27, 13.46, 19.57], [-0.39, 7.99, 19.82], [-0.29, 11.45, 20.05], [2.42, 14.02, 20.11], [0.9, 9.67, 20.27], [3.56, 9.75, 20.29], [3.74, 11.83, 21.78], [1.06, 11.88, 21.73], [-0.56, 7.79, 21.86], [2.29, 10.2, 21.96], [2.34, 13.58, 22.14], [2.18, 8.19, 22.34], [0.66, 10.0, 23.58], [-0.55, 11.78, 23.67], [0.51, 7.75, 23.51], [3.05, 10.54, 23.94], [0.89, 13.32, 23.84], [3.57, 13.53, 23.78], [3.23, 5.67, 46.53], [1.79, 4.98, 46.02], [3.72, 1.81, 45.85], [0.61, 6.13, 45.76], [0.2, 0.73, 45.62], [4.33, 5.84, 45.18], [1.69, 3.58, 45.03], [3.3, 2.81, 44.57], [4.38, 4.24, 44.35], [3.54, 7.01, 44.19], [0.55, 3.55, 43.65], [0.23, 1.86, 43.39], [2.89, 2.27, 42.93], [2.06, 0.69, 42.79], [0.99, 4.45, 42.28], [0.14, 7.2, 42.23], [4.73, 1.27, 41.92], [1.01, 0.55, 41.35], [0.26, 5.7, 41.33], [2.57, 3.58, 40.9], [3.99, 5.36, 40.74], [4.28, 2.13, 40.49], [2.95, 6.58, 40.06], [1.34, 5.92, 39.97], [1.24, 3.21, 39.03], [4.95, 2.55, 38.94], [3.61, 6.99, 38.51], [3.91, 3.78, 38.27], [0.01, 5.55, 38.09], [2.32, 3.46, 37.67], [5.05, 1.3, 37.65], [1.31, 0.61, 37.12], [2.43, 1.93, 36.8], [1.64, 4.72, 36.73], [3.98, 1.23, 36.24], [-0.05, 6.86, 36.03], [2.64, 7.26, 35.56], [2.12, 5.6, 35.35], [4.45, 2.11, 34.85], [3.66, 4.91, 34.79], [-0.53, 6.23, 34.47], [1.04, 5.53, 33.94], [3.77, 3.38, 33.92], [0.76, 1.28, 33.49], [2.18, 3.06, 33.32], [4.3, 7.12, 33.07], [1.14, 4.29, 32.65], [4.85, 3.63, 32.56], [4.75, 0.91, 31.62], [3.14, 0.25, 31.53], [1.81, 4.7, 31.1], [2.1, 1.48, 30.86], [3.52, 3.25, 30.68], [0.5, 1.16, 30.26], [-0.3, 6.27, 30.25], [1.32, 5.52, 29.68], [2.39, 6.89, 29.28], [4.98, 2.35, 29.32], [4.02, 6.04, 28.75], [2.97, 4.6, 28.52], [0.34, 4.92, 28.3], [0.03, 3.24, 27.92], [4.36, 6.97, 27.33], [1.56, 2.44, 27.47], [2.56, 3.82, 26.96], [4.16, 3.12, 26.61], [1.74, 0.97, 26.55], [1.26, 6.62, 26.52], [0.28, 0.9, 25.54], [1.57, 4.49, 25.69], [4.29, 2.05, 25.21], [2.86, 1.08, 25.22], [-0.26, 12.95, 46.53], [3.62, 12.26, 46.02], [0.23, 9.09, 45.85], [2.44, 13.41, 45.76], [2.03, 8.01, 45.62], [0.84, 13.12, 45.18], [3.52, 10.85, 45.03], [-0.19, 10.09, 44.57], [0.89, 11.52, 44.35], [0.05, 14.29, 44.19], [2.38, 10.83, 43.65], [2.06, 9.13, 43.39], [-0.6, 9.55, 42.93], [3.89, 7.97, 42.79], [2.82, 11.73, 42.28], [1.97, 14.48, 42.23], [1.24, 8.55, 41.92], [2.84, 7.83, 41.35], [2.09, 12.98, 41.33], [-0.92, 10.86, 40.9], [0.5, 12.64, 40.74], [0.79, 9.41, 40.49], [-0.54, 13.86, 40.06], [3.17, 13.2, 39.97], [3.06, 10.49, 39.03], [1.46, 9.83, 38.94], [0.12, 14.27, 38.51], [0.42, 11.06, 38.27], [1.84, 12.83, 38.09], [-1.17, 10.74, 37.67], [1.56, 8.58, 37.65], [3.14, 7.89, 37.12], [4.26, 9.21, 36.8], [3.47, 12.0, 36.73], [0.49, 8.51, 36.24], [1.78, 14.14, 36.03], [-0.85, 14.54, 35.56], [-1.37, 12.88, 35.35], [0.96, 9.39, 34.85], [0.18, 12.19, 34.79], [1.3, 13.51, 34.47], [2.87, 12.81, 33.94], [0.28, 10.66, 33.92], [2.59, 8.56, 33.49], [4.01, 10.34, 33.32], [0.82, 14.4, 33.07], [2.97, 11.57, 32.65], [1.36, 10.91, 32.56], [1.26, 8.19, 31.62], [-0.35, 7.53, 31.53], [3.64, 11.98, 31.1], [3.93, 8.76, 30.86], [0.03, 10.53, 30.68], [2.35, 8.4, 30.24], [1.61, 13.6, 30.23], [3.19, 12.9, 29.72], [-0.99, 14.2, 29.39], [1.71, 9.66, 29.24], [0.54, 13.44, 28.84], [-0.04, 11.81, 28.68], [2.65, 12.28, 28.19], [2.37, 10.58, 27.95], [0.82, 14.21, 27.33], [3.91, 9.86, 27.37], [-0.29, 11.21, 27.06], [1.36, 10.74, 26.47], [4.07, 8.38, 26.4], [2.44, 13.34, 25.82], [2.61, 8.3, 25.53], [-0.87, 12.07, 25.69], [1.79, 9.77, 25.03], [0.19, 8.43, 25.44]], "relaxed_positions_A": [[2.78, 4.17, 7.23], [0.26, 4.27, 7.28], [3.08, 7.17, 7.36], [1.43, 2.59, 7.6], [1.54, 5.93, 7.73], [1.3, 0.49, 7.57], [-0.24, 2.27, 8.72], [4.1, 4.09, 8.86], [4.94, 0.22, 9.01], [2.44, 2.71, 9.25], [0.06, 5.82, 9.32], [2.69, 5.72, 9.44], [3.74, 0.65, 10.78], [1.09, 0.74, 10.86], [4.1, 3.64, 10.95], [1.44, 6.25, 11.09], [2.37, 2.4, 11.3], [1.44, 4.22, 11.54], [-0.31, 5.97, 12.27], [4.96, 0.51, 12.58], [-0.3, 3.96, 12.77], [2.35, 6.59, 12.87], [0.93, 2.19, 12.98], [3.59, 2.24, 13.04], [3.73, 4.42, 14.43], [1.07, 4.47, 14.48], [4.96, 0.07, 14.59], [2.3, 2.69, 14.7], [2.35, 6.15, 14.89], [2.3, 0.69, 15.2], [0.53, 2.43, 15.91], [-0.36, 4.26, 16.21], [0.53, 0.43, 16.41], [3.18, 3.06, 16.51], [0.93, 5.93, 16.62], [3.59, 5.98, 16.67], [4.56, 0.88, 18.07], [1.9, 0.94, 18.12], [-0.36, 3.81, 18.23], [2.3, 6.44, 18.34], [3.19, 2.61, 18.53], [2.3, 4.44, 18.84], [0.57, 6.19, 19.62], [0.48, 0.72, 19.83], [0.55, 4.16, 20.06], [3.24, 6.72, 20.14], [1.79, 2.4, 20.28], [4.44, 2.44, 20.3], [4.64, 4.57, 21.76], [1.99, 4.62, 21.81], [0.45, 0.36, 21.82], [3.23, 2.88, 22.0], [3.24, 6.33, 22.23], [3.12, 0.84, 22.37], [1.57, 2.62, 23.32], [0.7, 4.45, 23.6], [1.43, 0.53, 23.58], [4.34, 3.07, 23.82], [1.8, 6.19, 23.77], [4.58, 6.11, 23.86], [1.95, 11.45, 7.23], [-0.57, 11.55, 7.28], [2.25, 14.45, 7.36], [0.6, 9.86, 7.6], [0.71, 13.21, 7.73], [0.47, 7.77, 7.57], [-1.07, 9.55, 8.72], [3.27, 11.36, 8.86], [4.11, 7.5, 9.01], [1.6, 9.99, 9.25], [-0.77, 13.1, 9.32], [1.86, 13.0, 9.44], [2.91, 7.93, 10.78], [0.26, 8.02, 10.86], [3.27, 10.92, 10.95], [0.61, 13.53, 11.09], [1.54, 9.68, 11.3], [0.61, 11.5, 11.54], [-1.14, 13.25, 12.27], [4.13, 7.79, 12.58], [-1.14, 11.24, 12.77], [1.52, 13.87, 12.87], [0.1, 9.46, 12.98], [2.76, 9.52, 13.04], [2.9, 11.7, 14.43], [0.24, 11.75, 14.48], [4.13, 7.35, 14.59], [1.47, 9.97, 14.7], [1.52, 13.43, 14.89], [1.47, 7.97, 15.2], [-0.31, 9.71, 15.91], [-1.19, 11.53, 16.21], [-0.3, 7.71, 16.41], [2.35, 10.33, 16.51], [0.1, 13.21, 16.62], [2.76, 13.26, 16.67], [3.73, 8.16, 18.07], [1.07, 8.22, 18.12], [-1.19, 11.09, 18.23], [1.47, 13.72, 18.34], [2.35, 9.89, 18.53], [1.47, 11.72, 18.84], [-0.27, 13.45, 19.58], [-0.38, 7.99, 19.82], [-0.29, 11.45, 20.05], [2.41, 14.02, 20.12], [0.91, 9.66, 20.27], [3.56, 9.75, 20.3], [3.74, 11.83, 21.78], [1.07, 11.88, 21.73], [-0.55, 7.78, 21.86], [2.29, 10.2, 21.95], [2.34, 13.59, 22.14], [2.19, 8.19, 22.35], [0.66, 10.0, 23.58], [-0.56, 11.79, 23.67], [0.52, 7.75, 23.51], [3.05, 10.54, 23.94], [0.89, 13.31, 23.83], [3.57, 13.54, 23.79], [3.23, 5.67, 46.54], [1.8, 4.98, 46.03], [3.72, 1.81, 45.85], [0.61, 6.13, 45.77], [0.2, 0.73, 45.62], [4.33, 5.84, 45.18], [1.7, 3.58, 45.04], [3.3, 2.82, 44.58], [4.39, 4.24, 44.36], [3.54, 7.01, 44.2], [0.55, 3.55, 43.65], [0.24, 1.86, 43.4], [2.9, 2.27, 42.94], [2.06, 0.69, 42.8], [0.99, 4.45, 42.28], [0.14, 7.21, 42.24], [4.73, 1.27, 41.92], [1.01, 0.55, 41.36], [0.26, 5.7, 41.34], [2.57, 3.58, 40.91], [4.0, 5.36, 40.74], [4.29, 2.14, 40.49], [2.95, 6.59, 40.07], [1.35, 5.93, 39.98], [1.24, 3.21, 39.04], [4.96, 2.55, 38.94], [3.62, 7.0, 38.52], [3.91, 3.78, 38.28], [0.02, 5.55, 38.1], [2.32, 3.46, 37.68], [5.06, 1.31, 37.66], [1.31, 0.61, 37.12], [2.44, 1.93, 36.8], [1.64, 4.73, 36.74], [3.98, 1.23, 36.25], [-0.04, 6.86, 36.04], [2.64, 7.26, 35.57], [2.12, 5.61, 35.35], [4.46, 2.11, 34.86], [3.67, 4.91, 34.8], [-0.52, 6.23, 34.47], [1.05, 5.53, 33.94], [3.78, 3.38, 33.92], [0.77, 1.28, 33.5], [2.19, 3.06, 33.33], [4.31, 7.12, 33.08], [1.14, 4.29, 32.66], [4.86, 3.63, 32.57], [4.75, 0.91, 31.62], [3.15, 0.25, 31.53], [1.81, 4.7, 31.11], [2.1, 1.48, 30.87], [3.53, 3.26, 30.69], [0.51, 1.16, 30.27], [-0.29, 6.27, 30.25], [1.33, 5.52, 29.67], [2.4, 6.9, 29.29], [4.98, 2.34, 29.32], [4.03, 6.04, 28.76], [2.96, 4.61, 28.52], [0.34, 4.92, 28.31], [0.03, 3.24, 27.92], [4.37, 6.97, 27.34], [1.56, 2.44, 27.47], [2.57, 3.82, 26.97], [4.16, 3.12, 26.62], [1.74, 0.97, 26.55], [1.25, 6.6, 26.49], [0.28, 0.9, 25.54], [1.56, 4.46, 25.69], [4.28, 2.05, 25.21], [2.87, 1.08, 25.22], [-0.26, 12.95, 46.54], [3.63, 12.26, 46.03], [0.23, 9.09, 45.85], [2.44, 13.41, 45.77], [2.03, 8.01, 45.62], [0.84, 13.12, 45.18], [3.52, 10.86, 45.04], [-0.19, 10.1, 44.58], [0.9, 11.52, 44.36], [0.05, 14.29, 44.2], [2.38, 10.83, 43.65], [2.06, 9.14, 43.4], [-0.59, 9.55, 42.94], [3.89, 7.97, 42.8], [2.82, 11.73, 42.28], [1.97, 14.49, 42.24], [1.24, 8.55, 41.92], [2.84, 7.83, 41.36], [2.09, 12.98, 41.34], [-0.92, 10.86, 40.91], [0.51, 12.64, 40.74], [0.8, 9.42, 40.49], [-0.54, 13.87, 40.07], [3.18, 13.21, 39.98], [3.07, 10.49, 39.04], [1.47, 9.83, 38.94], [0.13, 14.28, 38.52], [0.42, 11.06, 38.28], [1.85, 12.83, 38.1], [-1.17, 10.74, 37.68], [1.57, 8.58, 37.66], [3.14, 7.89, 37.12], [4.26, 9.21, 36.8], [3.47, 12.0, 36.74], [0.49, 8.51, 36.25], [1.79, 14.14, 36.04], [-0.85, 14.54, 35.57], [-1.37, 12.88, 35.35], [0.97, 9.39, 34.86], [0.18, 12.19, 34.8], [1.3, 13.51, 34.47], [2.88, 12.81, 33.94], [0.29, 10.66, 33.92], [2.59, 8.56, 33.5], [4.02, 10.34, 33.33], [0.82, 14.4, 33.08], [2.97, 11.57, 32.66], [1.37, 10.91, 32.57], [1.26, 8.19, 31.62], [-0.34, 7.53, 31.53], [3.64, 11.98, 31.11], [3.93, 8.76, 30.87], [0.04, 10.54, 30.69], [2.35, 8.4, 30.24], [1.61, 13.59, 30.24], [3.2, 12.9, 29.72], [-0.98, 14.2, 29.4], [1.72, 9.67, 29.25], [0.55, 13.43, 28.84], [-0.05, 11.81, 28.69], [2.64, 12.28, 28.2], [2.37, 10.59, 27.96], [0.83, 14.21, 27.34], [3.91, 9.87, 27.38], [-0.29, 11.21, 27.06], [1.36, 10.73, 26.48], [4.06, 8.38, 26.41], [2.44, 13.34, 25.81], [2.6, 8.3, 25.54], [-0.87, 12.06, 25.69], [1.78, 9.77, 25.03], [0.18, 8.44, 25.44]], "largest_force_eV_per_A": 0.059}, "notes_on_the_results": {"warnings": ["In the slab of CaAl₄O₇, the elements' potentials have shifted from the bulk's by amounts that differ by 0.31 eV, and their mean places its edges."]}, "run_times": ["structure search with the learned potential PET-MAD and D3 (264 atoms): 749 s on 16 vCPUs (AMD EPYC).", "r²SCAN+rVV10 potentials and edges of a bulk crystal in our DFT code, 2 runs (12 to 24 atoms): 5 to 6 s each on 16 vCPUs (AMD EPYC).", "HSE06 band edges of a bulk crystal in our DFT code, 2 runs (12 to 24 atoms): 7 to 12 s each on 16 vCPUs (AMD EPYC).", "r²SCAN+rVV10 relaxation of a slab in our DFT code, 3 runs (120 to 264 atoms): 92 to 476 s each on 16 vCPUs (AMD EPYC, Intel Xeon).", "r²SCAN+rVV10 single point of a slab in our DFT code, 3 runs (120 to 264 atoms): 40 to 262 s each on 16 vCPUs (AMD EPYC, Intel Xeon)."]}